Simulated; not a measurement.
{"series": "Adsorption of Ti(OMe)4 on bare oxides", "what_changes": "the oxide", "about": "These values are gathered from the members' own records, and the series may have further members that aren't given here. A pair of members is compared in the methods that have both. The methods disagree on it if two put it in opposite orders, each by more than any stated margin, and it's otherwise too close to tell if one is within that margin. Signs are counted likewise. A percentage is null where the mean size is within the margin. Agreement between methods doesn't show that they're right.", "quantities": [{"quantity": "adsorption energy, in eV", "methods_and_checks": ["Plane-wave PAW DFT, with one adsorbate in a periodic slab's cell. A learned potential proposed the poses, r²SCAN+rVV10 relaxed the best, and the other functionals took its lowest structure, which they relaxed again on metals and left as it was elsewhere, so another form may be lower in them. Each value is for the lowest structure found in which the adsorbate stays whole, counted from the clean slab and the free adsorbate, and is negative for binding. A member that reacted in every start, or in effect in its lowest structure, is missing. Reactions weren't searched for and no barrier was calculated, so a member with no remark on a lower product may be only metastable too. Members can also differ in their cell, as each one's coverage shows, and unlike surfaces in their slab's thickness and in how fully they're ended."], "members": [{"member": "bare α-Al₂O₃(0001)", "note": "0.7 per nm²; Ti bonded to the surface's O at 2.16 Å; counted from the monomer, though its vapour can be largely dimers; its class is unchecked against measurements", "r²SCAN+rVV10": -5.47, "rev-vdW-DF2": -4.88, "RPBE-D3": -4.6, "HSE06-D3": -5.43, "ωB97M-V": -5.38}, {"member": "bare anatase TiO₂(101)", "note": "0.9 per nm²; O bonded to the surface's Ti at 2.04 Å; counted from the monomer, though its vapour can be largely dimers; its class is unchecked against measurements", "r²SCAN+rVV10": -2.68, "rev-vdW-DF2": -2.23, "RPBE-D3": -2.0, "HSE06-D3": -2.72, "ωB97M-V": -2.68}, {"member": "bare monoclinic ZrO₂(-111)", "note": "0.8 per nm²; Ti bonded to the surface's O at 1.92 Å; counted from the monomer, though its vapour can be largely dimers; its class is unchecked against measurements", "r²SCAN+rVV10": -3.74, "rev-vdW-DF2": -3.19, "RPBE-D3": -2.78, "HSE06-D3": -3.88, "ωB97M-V": -3.88}, {"member": "bare monoclinic HfO₂(-111)", "note": "0.8 per nm²; Ti bonded to the surface's O at 1.91 Å; counted from the monomer, though its vapour can be largely dimers; its class is unchecked against measurements", "r²SCAN+rVV10": -3.92, "rev-vdW-DF2": -3.22, "RPBE-D3": -2.67, "HSE06-D3": -3.89, "ωB97M-V": -4.01}], "agreement": {"margin": 0.05, "all methods": {"on_each_member's_sign": {"agree": 4, "disagree": 0}, "on_each_pair's_order": {"agree": 5, "disagree": 1}}, "rev-vdW-DF2 against r²SCAN+rVV10": {"on_each_member's_sign": {"agree": 4, "disagree": 0}, "on_each_pair's_order": {"agree": 5, "disagree": 0, "too_close_to_tell": 1}, "mean_difference": 0.573, "mean_absolute_difference_as_percent_of_the_mean_size": 14.5, "mean_absolute_difference_in_changes_between_members_as_percent_of_their_mean_size": 9.2}, "RPBE-D3 against r²SCAN+rVV10": {"on_each_member's_sign": {"agree": 4, "disagree": 0}, "on_each_pair's_order": {"agree": 5, "disagree": 1}, "mean_difference": 0.94, "mean_absolute_difference_as_percent_of_the_mean_size": 23.8, "mean_absolute_difference_in_changes_between_members_as_percent_of_their_mean_size": 21.1}, "HSE06-D3 against r²SCAN+rVV10": {"on_each_member's_sign": {"agree": 4, "disagree": 0}, "on_each_pair's_order": {"agree": 5, "disagree": 0, "too_close_to_tell": 1}, "mean_difference": -0.0275, "mean_absolute_difference_as_percent_of_the_mean_size": 1.6, "mean_absolute_difference_in_changes_between_members_as_percent_of_their_mean_size": 7.1}, "ωB97M-V against r²SCAN+rVV10": {"on_each_member's_sign": {"agree": 4, "disagree": 0}, "on_each_pair's_order": {"agree": 6, "disagree": 0}, "mean_difference": -0.035, "mean_absolute_difference_as_percent_of_the_mean_size": 2.0, "mean_absolute_difference_in_changes_between_members_as_percent_of_their_mean_size": 9.1}}}]}